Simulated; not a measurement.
{"series": "Ag clusters on bare RuO₂(110)", "what_changes": "the number of atoms", "about": "These values are gathered from the members' own records, and the series may have further members that aren't given here. A pair of members is compared in the methods that have both. The methods disagree on it if two put it in opposite orders, each by more than any stated margin, and it's otherwise too close to tell if one is within that margin. Signs are counted likewise. A percentage is null where the mean size is within the margin. Agreement between methods doesn't show that they're right.", "quantities": [{"quantity": "heaped less flat, for the whole cluster (positive if flat is lower), in eV", "methods_and_checks": ["Slab DFT in our DFT code, on the lowest flat and heaped clusters that a search with learned potentials and DFT found. Each semilocal method relaxed those, and any hybrid's or VASP's values are single points. A positive binding is a gain. One that breaks or much stretches a bond of the slab counts as reacted, and is used only where no other was found, or where most clusters react. A cluster is heaped if an atom sits on top of others, or stands over 1.2 Å above one and clearly further from the slab, so an upright one counts. Any other is called flat, and can be tilted, puckered or even three-dimensional. Either may be a saddle. This method missed our own marks against measurements. In r²SCAN+rVV10, dimers' binding on metals had a median error of 47% (0.09 eV; always guessing the measured median gives 34%), too strong in 6 of 14, with the right sign in 10 of 11 changes over 0.1 eV. Lone atoms' binding, nearly all on metals, had a median error of 26% (0.53 eV; always guessing the measured median gives 15%), too strong in 21 of 26, with the right sign in 48 of 62 changes over 0.1 eV. Whether the flat cluster of six is the lower gave the observed wetting in 50 of 59 pairs, and wrongly said 'wets' in 9 and 'does not wet' in 0, while guessing that metals alone are wetted gets 50. No nitride, silica or passivated face was among these. The search can miss a form's lowest cluster, and the slab, its mesh or a sheet's cell can be too small. A search of twice the effort from another seed, on 25 random pairs whose surface mostly stays intact, ended over 0.1 eV lower for 8 of 129 structures and as much higher for 1 (by at most 1.2 eV, or 11% of that one's binding against free atoms). It found 6 forms that the first hadn't, and missed 3. With a denser mesh (and a metal one layer thicker) or a wider sheet, the binding per atom of 12 clusters of four against free atoms moved by at most 0.09 eV (2%). Heaped less flat moved by at most 0.11 eV (10% of its mean size), but for one case whose new search missed the lowest heap, by 2.0 eV."], "members": [{"member": "2 atoms", "note": "Its own record lists doubts.", "PBEsol": 1.65, "RPBE": 0.82}, {"member": "3 atoms", "note": "Its own record lists doubts.", "PBEsol": 0.16, "r²SCAN+rVV10": 0.35, "RPBE": -0.3}, {"member": "4 atoms", "note": "Its own record lists doubts.", "PBEsol": 0.37, "r²SCAN+rVV10": 0.48, "RPBE": 0.02}, {"member": "5 atoms", "note": "Its own record lists doubts.", "PBEsol": -0.29, "r²SCAN+rVV10": -0.17, "RPBE": -0.42}, {"member": "6 atoms", "note": "Its own record lists doubts.", "PBEsol": 0.07, "r²SCAN+rVV10": 0.38, "RPBE": -0.4}], "agreement": {"margin": 0.05, "all methods": {"on_each_member's_sign": {"agree": 2, "disagree": 2, "too_close_to_tell": 1}, "on_each_pair's_order": {"agree": 8, "disagree": 0, "too_close_to_tell": 2}}, "RPBE against PBEsol": {"on_each_member's_sign": {"agree": 2, "disagree": 2, "too_close_to_tell": 1}, "on_each_pair's_order": {"agree": 9, "disagree": 0, "too_close_to_tell": 1}, "mean_difference": -0.448, "mean_absolute_difference_as_percent_of_the_mean_size": 88.2, "mean_absolute_difference_in_changes_between_members_as_percent_of_their_mean_size": 36.4}, "r²SCAN+rVV10 against PBEsol": {"on_each_member's_sign": {"agree": 4, "disagree": 0}, "on_each_pair's_order": {"agree": 5, "disagree": 0, "too_close_to_tell": 1}, "mean_difference": 0.182, "mean_absolute_difference_as_percent_of_the_mean_size": 82.0, "mean_absolute_difference_in_changes_between_members_as_percent_of_their_mean_size": 32.4}}}, {"quantity": "binding of the last atom, against a lone adatom, in eV", "methods_and_checks": ["Slab DFT in our DFT code, on the lowest flat and heaped clusters that a search with learned potentials and DFT found. Each semilocal method relaxed those, and any hybrid's or VASP's values are single points. A positive binding is a gain. One that breaks or much stretches a bond of the slab counts as reacted, and is used only where no other was found, or where most clusters react. A cluster is heaped if an atom sits on top of others, or stands over 1.2 Å above one and clearly further from the slab, so an upright one counts. Any other is called flat, and can be tilted, puckered or even three-dimensional. Either may be a saddle. This method missed our own marks against measurements. In r²SCAN+rVV10, dimers' binding on metals had a median error of 47% (0.09 eV; always guessing the measured median gives 34%), too strong in 6 of 14, with the right sign in 10 of 11 changes over 0.1 eV. Lone atoms' binding, nearly all on metals, had a median error of 26% (0.53 eV; always guessing the measured median gives 15%), too strong in 21 of 26, with the right sign in 48 of 62 changes over 0.1 eV. Whether the flat cluster of six is the lower gave the observed wetting in 50 of 59 pairs, and wrongly said 'wets' in 9 and 'does not wet' in 0, while guessing that metals alone are wetted gets 50. No nitride, silica or passivated face was among these. The search can miss a form's lowest cluster, and the slab, its mesh or a sheet's cell can be too small. A search of twice the effort from another seed, on 25 random pairs whose surface mostly stays intact, ended over 0.1 eV lower for 8 of 129 structures and as much higher for 1 (by at most 1.2 eV, or 11% of that one's binding against free atoms). It found 6 forms that the first hadn't, and missed 3. With a denser mesh (and a metal one layer thicker) or a wider sheet, the binding per atom of 12 clusters of four against free atoms moved by at most 0.09 eV (2%). Heaped less flat moved by at most 0.11 eV (10% of its mean size), but for one case whose new search missed the lowest heap, by 2.0 eV."], "members": [{"member": "2 atoms", "note": "Its own record lists doubts.", "PBEsol": 1.15, "r²SCAN+rVV10": 1.18, "RPBE": 0.87}, {"member": "3 atoms", "note": "Its own record lists doubts.", "PBEsol": 0.8, "r²SCAN+rVV10": 1.0, "RPBE": 0.8}, {"member": "4 atoms", "note": "Its own record lists doubts.", "PBEsol": 1.0, "r²SCAN+rVV10": 1.01, "RPBE": 0.37}, {"member": "5 atoms", "note": "Its own record lists doubts.", "PBEsol": 1.07, "r²SCAN+rVV10": 1.03, "RPBE": 0.89}, {"member": "6 atoms", "note": "Its own record lists doubts.", "PBEsol": 0.7, "r²SCAN+rVV10": 0.97, "RPBE": 0.63}], "agreement": {"margin": 0.05, "all methods": {"on_each_member's_sign": {"agree": 5, "disagree": 0}, "on_each_pair's_order": {"agree": 4, "disagree": 2, "too_close_to_tell": 4}}, "r²SCAN+rVV10 against PBEsol": {"on_each_member's_sign": {"agree": 5, "disagree": 0}, "on_each_pair's_order": {"agree": 5, "disagree": 0, "too_close_to_tell": 5}, "mean_difference": 0.094, "mean_absolute_difference_as_percent_of_the_mean_size": 11.7, "mean_absolute_difference_in_changes_between_members_as_percent_of_their_mean_size": 69.2}, "RPBE against PBEsol": {"on_each_member's_sign": {"agree": 5, "disagree": 0}, "on_each_pair's_order": {"agree": 7, "disagree": 2, "too_close_to_tell": 1}, "mean_difference": -0.232, "mean_absolute_difference_as_percent_of_the_mean_size": 24.6, "mean_absolute_difference_in_changes_between_members_as_percent_of_their_mean_size": 125.6}}}, {"quantity": "energy per atom over the bulk metal, in eV", "methods_and_checks": ["Slab DFT in our DFT code, on the lowest flat and heaped clusters that a search with learned potentials and DFT found. Each semilocal method relaxed those, and any hybrid's or VASP's values are single points. A positive binding is a gain. One that breaks or much stretches a bond of the slab counts as reacted, and is used only where no other was found, or where most clusters react. A cluster is heaped if an atom sits on top of others, or stands over 1.2 Å above one and clearly further from the slab, so an upright one counts. Any other is called flat, and can be tilted, puckered or even three-dimensional. Either may be a saddle. This method missed our own marks against measurements. In r²SCAN+rVV10, dimers' binding on metals had a median error of 47% (0.09 eV; always guessing the measured median gives 34%), too strong in 6 of 14, with the right sign in 10 of 11 changes over 0.1 eV. Lone atoms' binding, nearly all on metals, had a median error of 26% (0.53 eV; always guessing the measured median gives 15%), too strong in 21 of 26, with the right sign in 48 of 62 changes over 0.1 eV. Whether the flat cluster of six is the lower gave the observed wetting in 50 of 59 pairs, and wrongly said 'wets' in 9 and 'does not wet' in 0, while guessing that metals alone are wetted gets 50. No nitride, silica or passivated face was among these. The search can miss a form's lowest cluster, and the slab, its mesh or a sheet's cell can be too small. A search of twice the effort from another seed, on 25 random pairs whose surface mostly stays intact, ended over 0.1 eV lower for 8 of 129 structures and as much higher for 1 (by at most 1.2 eV, or 11% of that one's binding against free atoms). It found 6 forms that the first hadn't, and missed 3. With a denser mesh (and a metal one layer thicker) or a wider sheet, the binding per atom of 12 clusters of four against free atoms moved by at most 0.09 eV (2%). Heaped less flat moved by at most 0.11 eV (10% of its mean size), but for one case whose new search missed the lowest heap, by 2.0 eV."], "members": [{"member": "2 atoms", "note": "Its own record lists doubts.", "PBEsol": 0.87, "r²SCAN+rVV10": 0.87, "RPBE": 0.58}, {"member": "3 atoms", "note": "Its own record lists doubts.", "PBEsol": 0.8, "r²SCAN+rVV10": 0.73, "RPBE": 0.46}, {"member": "4 atoms", "note": "Its own record lists doubts.", "PBEsol": 0.71, "r²SCAN+rVV10": 0.66, "RPBE": 0.5}, {"member": "5 atoms", "note": "Its own record lists doubts.", "PBEsol": 0.64, "r²SCAN+rVV10": 0.62, "RPBE": 0.43}, {"member": "6 atoms", "note": "Its own record lists doubts.", "PBEsol": 0.66, "r²SCAN+rVV10": 0.6, "RPBE": 0.42}], "agreement": {"margin": 0.04, "all methods": {"on_each_member's_sign": {"agree": 5, "disagree": 0}, "on_each_pair's_order": {"agree": 5, "disagree": 0, "too_close_to_tell": 5}}, "r²SCAN+rVV10 against PBEsol": {"on_each_member's_sign": {"agree": 5, "disagree": 0}, "on_each_pair's_order": {"agree": 8, "disagree": 0, "too_close_to_tell": 2}, "mean_difference": -0.04, "mean_absolute_difference_as_percent_of_the_mean_size": 5.4, "mean_absolute_difference_in_changes_between_members_as_percent_of_their_mean_size": 30.0}, "RPBE against PBEsol": {"on_each_member's_sign": {"agree": 5, "disagree": 0}, "on_each_pair's_order": {"agree": 6, "disagree": 0, "too_close_to_tell": 4}, "mean_difference": -0.258, "mean_absolute_difference_as_percent_of_the_mean_size": 35.1, "mean_absolute_difference_in_changes_between_members_as_percent_of_their_mean_size": 56.7}}}]}